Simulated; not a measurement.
{"title": "Diffusion of Nb through TiN, as an interstitial", "series": ["Guests in TiN, between the sites", "Nb in conducting nitrides, between the sites"], "method": "Plane-wave PAW DFT in our DFT code, in a neutral periodic cell of the ideal crystal, of fixed size, at 0 K, with no zero-point energy or spin–orbit coupling. The learned potential PET-OMat-S 1.0 proposed starting structures, and gives none of the values. r²SCAN relaxed them with quicker settings: a 2×2×2 k-mesh, a smearing of 0.2 eV, coarser grids, larger cores for a host's late metals, and plane waves that fade out around 390 eV. r²SCAN's energies are single points at those structures, on a 6×6×6 mesh (interpolated from a coarser one) with that cutoff at 510 eV and a search for lower electronic and magnetic states, and are extrapolated from a smearing of 0.1 eV to none. PBEsol, RPBE and optB86b-vdW gave single points on the coarse mesh, with spin only where r²SCAN has moments and with those structures stretched to each one's own lattice, and take r²SCAN's correction for the mesh.", "search": "The potential found 13 forms and tried 85 paths between them. r²SCAN then made 26 relaxations, screened the saddles that could matter by single points, and made 19 climbing-image elastic bands, from bent starts. No saddle's vibrations were calculated. The search lets the guest push out a host atom that stays near, but adds no other defect to the ideal crystal. This is diffusion through the perfect lattice, while in a real film grain boundaries are often much faster.", "definitions": "The migration barrier is the highest saddle of the lowest path found on which the guest can travel without end, over the defect's lowest form. The highest saddle over the guest's own element is the solution energy plus the barrier. The guest comes from body-centred cubic Nb. A relaxation volume is by how much the defect would swell a free crystal, and directions are on the conventional cell's three axes.", "known_errors": "Interstitials' barriers in compounds haven't been checked against measurements. In tests, a final mesh 1.6 times as dense moved 9 barriers by 0.01 eV on average (0.4% of their size, and 0.03 eV at most), and 21 vacancies' formation energies by 0.03 eV on average (1.4% of their size, and 0.13 eV at most). Cells of twice the size moved 14 barriers by 0.09 eV on average (3.0% of their size, and 0.39 eV at most), and 12 vacancies' formation energies by 0.07 eV on average (2.3% of their size, and 0.29 eV at most). VASP in our DFT code's place moved 7 barriers by 0.01 eV on average (0.3% of their size, and 0.02 eV at most), and 4 vacancies' formation energies by 0.01 eV on average (0.3% of their size, and 0.02 eV at most). The search can miss a lower path or form. Of 53 routes that a test searched again, twice as hard and with other potentials, 4 ended with a saddle or a resting form over 0.1 eV lower, and 2 with one that much higher, by up to 23% of the barrier. ", "doubts": ["Some of these results are doubtful; see the notes after them."], "host": {"name": "TiN", "structure": "rock salt", "space_group": "Fm-3m (225)", "r²SCAN lattice constants, Å": [4.232, 4.232, 4.232], "r²SCAN bulk modulus, GPa": 296, "supercell": "128 sites, at least 11.97 Å from their images", "formation energy, eV per atom": {"r²SCAN": -1.95, "PBEsol": -1.93, "RPBE": -1.52, "optB86b-vdW": -1.94}, "r²SCAN mean Bader charges, e": {"Ti": 1.83, "N": -1.83}, "r²SCAN chemical potentials, in eV from the pure elements'": {"Ti-rich (where N vacancies cost nothing)": {"Ti": -0.89, "N": -3.01}, "N-rich (where Ti vacancies cost nothing)": {"Ti": -3.11, "N": -0.8}}}, "values": {"migration barrier, eV": {"r²SCAN": 1.96, "PBEsol": 2.15, "RPBE": 1.78, "optB86b-vdW": 2.04}, "solution energy, eV": {"r²SCAN": 10.4, "PBEsol": 10.03, "RPBE": 9.66, "optB86b-vdW": 9.88}, "highest saddle over the guest's own element, eV": {"r²SCAN": 12.36, "PBEsol": 12.17, "RPBE": 11.44, "optB86b-vdW": 11.92}, "directions": "That barrier is for travel in all three dimensions.", "agreement": "r²SCAN, PBEsol, RPBE and optB86b-vdW put the migration barrier from 1.78 to 2.15 eV, a spread of 19% of r²SCAN's value."}, "rates": {"about": "Each is log₁₀ of a rate in s⁻¹, as ν exp(−E/kT) with that functional's energy. ν is 4.4 THz, the frequency in a sine-shaped well of the limiting hop's r²SCAN height, length and mass. That leaves out the entropy and the number of equivalent hops, which can add two or more decades, and an error of 0.1 eV is 0.75 decades at 400 °C.", "one interstitial's passages over the highest saddle": {"100 °C": {"r²SCAN": -13.9, "PBEsol": -16.3, "RPBE": -11.4, "optB86b-vdW": -14.9}, "400 °C": {"r²SCAN": -2.0, "PBEsol": -3.4, "RPBE": -0.7, "optB86b-vdW": -2.6}, "800 °C": {"r²SCAN": 3.4, "PBEsol": 2.6, "RPBE": 4.3, "optB86b-vdW": 3.1}}}, "the lowest form, in r²SCAN": {"form": "The guest is on a site of Ti, 0.1 Å from its centre. Empty or shared site: Ti (2.9 Å from the guest). An atom of Ti (3.0 Å from the guest) lies off the sites, 1.91 Å from an atom of N. An atom of Ti (3.0 Å from the guest) lies off the sites, 1.91 Å from an atom of N.", "guest's nearest atoms' distances, Å": {"N": [2.17, 2.18, 2.18, 2.18, 2.21, 2.21]}, "guest's Bader charge, e": 1.79, "guest's Bader volume, Å³": 11.1, "guest's moment, μB": 0.0, "relaxation volume, Å³": 23.8, "atoms around the guest (x y z from it, Å)": "N -2.17 -0.06 -0.08; N 2.17 -0.08 -0.07; N 0.05 -0.32 2.16; N -0.04 2.16 -0.32; N 0.00 -2.21 -0.07; N 0.00 -0.07 -2.21; Ti -2.08 -0.04 2.04; Ti 2.09 2.04 -0.04; Ti -0.58 2.58 1.46; Ti -2.12 -2.18 -0.07; Ti 0.59 1.47 2.60; Ti -0.01 -2.25 2.05; Ti 2.12 -0.07 -2.18; Ti 0.02 2.05 -2.25; Ti -2.11 -0.08 -2.20; Ti 2.28 -0.23 2.02; Ti -2.27 2.02 -0.22; Ti 2.12 -2.20 -0.08; Ti 0.00 -2.20 -2.20"}, "the highest saddle, in r²SCAN": {"on a hop in which": "the guest moves 1.63 Å, an atom of Ti moves 1.62 Å and an atom of Ti moves 1.06 Å", "guest's nearest atoms' distances, Å": {"N": [2.0, 2.0, 2.42, 2.42, 2.43, 2.43], "Ti": [2.23, 2.23]}, "guest's Bader charge, e": 1.18, "guest's Bader volume, Å³": 11.1, "guest's moment, μB": 0.0, "relaxation volume, Å³": 27.3, "atoms around the guest (x y z from it, Å)": "N 0.00 1.42 -1.42; N 0.00 -1.42 1.42; Ti 0.00 1.58 1.58; Ti 0.00 -1.58 -1.58; N 1.92 1.04 1.04; N -1.92 -1.04 -1.04; N -1.93 1.04 1.04; N 1.93 -1.04 -1.04; Ti -2.14 -1.17 1.16; Ti -2.14 1.16 -1.17; Ti 2.14 1.17 -1.17; Ti 2.14 -1.17 1.17; Ti 0.00 -1.07 3.30; Ti 0.00 3.30 -1.07; Ti 0.00 -3.30 1.07; Ti 0.00 1.07 -3.30"}, "path": {"about": "Energies here are r²SCAN's with the quicker settings, over form A, which is the lowest with the final ones. These hops can be repeated without end, and each round advances the guest by 1.5 Å along [1 -1 0] on average.", "forms": {"A": {"energy, eV": 0.0, "form": "The guest is on a site of Ti, 0.1 Å from its centre. Empty or shared site: Ti (2.9 Å from the guest). An atom of Ti (3.0 Å from the guest) lies off the sites, 1.91 Å from an atom of N. An atom of Ti (3.0 Å from the guest) lies off the sites, 1.91 Å from an atom of N."}, "B": {"energy, eV": 0.02, "form": "The guest is on a site of Ti, 0.07 Å from its centre. Empty or shared site: Ti (3.1 Å from the guest). An atom of Ti (2.7 Å from the guest) lies off the sites, 1.86 Å from an atom of N. An atom of Ti (3.7 Å from the guest) lies off the sites, 1.86 Å from an atom of N."}, "C": {"energy, eV": 0.19, "form": "The guest is on a site of Ti, 0.13 Å from its centre. Empty or shared site: Ti (3.1 Å from the guest). An atom of Ti (2.5 Å from the guest) lies off the sites, 1.94 Å from an atom of N. An atom of Ti (4.2 Å from the guest) lies off the sites, 1.91 Å from an atom of N."}, "D": {"energy, eV": 0.3, "form": "The guest is on a site of Ti, 0.38 Å from its centre. An atom of Ti (2.4 Å from the guest) lies off the sites, 1.86 Å from an atom of N."}, "E": {"energy, eV": 1.19, "form": "The guest lies off the sites, 1.06 Å from the nearest. Empty or shared site: Ti (1.1 Å from the guest). An atom of Ti (2.1 Å from the guest) lies off the sites, 1.86 Å from an atom of N."}, "F": {"energy, eV": 0.21, "form": "The guest is on a site of Ti, 0.31 Å from its centre. Empty or shared site: Ti (3.3 Å from the guest). An atom of Ti (2.4 Å from the guest) lies off the sites, 1.88 Å from an atom of N. An atom of Ti (4.3 Å from the guest) lies off the sites, 1.86 Å from an atom of N."}}, "hops": [{"from": "A", "to": "B", "in which": "an atom of Ti moves 0.63 Å and an atom of Ti moves 0.53 Å", "top, eV": 0.18}, {"from": "B", "to": "C", "in which": "an atom of Ti moves 0.67 Å and an atom of Ti moves 0.6 Å", "top, eV": 0.32}, {"from": "C", "to": "D", "in which": "an atom of Ti moves 0.99 Å", "top, eV": 0.36}, {"from": "D", "to": "E", "in which": "an atom of Ti moves 1.28 Å", "top, eV": 1.23}, {"from": "E", "to": "F", "in which": "the guest moves 1.63 Å, an atom of Ti moves 1.62 Å and an atom of Ti moves 1.06 Å", "top, eV": 1.95}, {"from": "F", "to": "C", "in which": "an atom of Ti moves 0.66 Å", "top, eV": 0.32}, {"from": "C", "to": "B", "in which": "an atom of Ti moves 0.67 Å and an atom of Ti moves 0.6 Å", "top, eV": 0.32}, {"from": "B", "to": "A", "in which": "an atom of Ti moves 0.63 Å and an atom of Ti moves 0.53 Å", "top, eV": 0.18}]}, "notes_on_the_results": {"doubts": ["The search stopped with hops still untried that might give a lower path."]}, "run_times": ["r²SCAN relaxation of the perfect supercell, in our DFT code (128 atoms): 56 s on 16 vCPUs (AMD EPYC).", "r²SCAN single points at the full cutoff, on the fine mesh with a search for lower electronic states, and on the coarse mesh, in our DFT code (128 atoms): 344 s on 32 vCPUs (AMD EPYC).", "single points in PBEsol, RPBE, optB86b-vdW, in our DFT code (128 atoms): 128 s on 8 vCPUs (AMD EPYC).", "relaxations of a reference crystal or molecule in each functional, in our DFT code, 8 runs (1 to 2 atoms): 6 to 13 s each on 8 vCPUs (AMD EPYC).", "a search for forms and paths with the learned potential PET-OMat-S 1.0, which only proposes structures (129 atoms): 3,797 s on 8 vCPUs (AMD EPYC).", "a stretch of the search for the lowest path, which is many r²SCAN relaxations and elastic bands, in our DFT code (129 atoms): 1,164 s on one H100.", "r²SCAN single points at the full cutoff, on the fine mesh with a search for lower electronic states, and on the coarse mesh, in our DFT code, 4 runs (129 atoms): 27 to 40 s each on one H100.", "single points in PBEsol, RPBE, optB86b-vdW, in our DFT code (129 atoms): 40 s on one H100."]}